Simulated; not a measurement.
{"series": "Diffusion of Cl in place of Ni, with one Ni vacancy, along grain boundaries of NiSi (MnP type)", "what_changes": "the boundary", "about": "These values are gathered from the members' own records, and the series may have further members that aren't given here. A pair of members is compared in the methods that have both. The methods disagree on it if two put it in opposite orders, each by more than any stated margin, and it's otherwise too close to tell if one is within that margin. Signs are counted likewise. A percentage is null where the mean size is within the margin. Agreement between methods doesn't show that they're right.", "quantities": [{"quantity": "migration barrier in the easiest direction, in eV", "methods_and_checks": ["r²SCAN forms and saddles in the DFT code, from a learned potential's search, with the other methods as single points on those structures, scaled to their own lattices. They're at 0 K, with one defect in a small periodic cell. Each migration barrier counts from the lowest state in its own cell, so a boundary that binds the mover can have a higher one than the crystal and still carry more. A migration barrier leaves out the cost of forming the defect. Antisites weren't sought beside a guest, while one of the host's own defects stands for any small group that was found with that atom less or more. Too few measurements could be compared to pass or fail our migration barriers in conducting compounds. The mean error of r²SCAN was 1.56 eV for 3 loosely measured activation energies of guests in films of TiN (205% of their size, with all of ours too high). Such measurements disagree widely, and a film may have open gaps between its grains."], "members": [{"member": "(011) twin boundary", "note": "At the boundary its lowest form is Si on Ni and an empty site of Ni, which in r²SCAN is 0.06 eV under the lowest listed one with no antisite. In the perfect crystal its lowest form is Cl on Si, Si on Ni and an empty site of Ni, which in r²SCAN is 0.01 eV under the lowest listed one with no antisite. For Cl in place of Ni, with one Ni vacancy, at the boundary: in this narrow cell it can travel through its periodic image, by a closed row of displaced atoms or by leaving a part of itself behind, which is no lone defect's route. Such forms, and the hops whose proposed paths do so, were set aside. For Cl in place of Ni, with one Ni vacancy, at the boundary: its lowest form has an atom on another element's site, and might come apart. Such forms weren't sought systematically, so other cells may have one that was missed. In r²SCAN, at the relaxations' settings, it lies 0.05 eV under the lowest relaxed form with none, from which its barriers would be that much lower. For Cl in place of Ni, with one Ni vacancy, at the boundary: its route along [100] passes a form with an atom on another element's site, and such routes weren't sought systematically.", "r²SCAN": 1.88, "PBEsol": 1.71, "RPBE": 1.65}, {"member": "(101) twin boundary", "note": "In the perfect crystal its lowest form is Cl on Si, Si on Ni and an empty site of Ni, which in r²SCAN is 0.01 eV under the lowest listed one with no antisite. For Cl in place of Ni, with one Ni vacancy, at the boundary: in this narrow cell it can travel through its periodic image, by a closed row of displaced atoms or by leaving a part of itself behind, which is no lone defect's route. Such forms, and the hops whose proposed paths do so, were set aside. At the boundary a lone Ni vacancy's lowest route passes through antisites in r²SCAN. Those weren't sought systematically beside the guest, so the guest's barrier may be too high, and its values don't compare with that vacancy's.", "r²SCAN": 1.89, "PBEsol": 1.84, "RPBE": 1.67}, {"member": "(110) twin boundary", "note": "At the boundary its lowest form is Cl on Si, Si on Ni and an empty site of Ni, which in r²SCAN is 0.86 eV under the lowest listed one with no antisite. In the perfect crystal its lowest form is Cl on Si, Si on Ni and an empty site of Ni, which in r²SCAN is 0.01 eV under the lowest listed one with no antisite. For Cl in place of Ni, with one Ni vacancy, at the boundary: in this narrow cell it can travel through its periodic image, by a closed row of displaced atoms or by leaving a part of itself behind, which is no lone defect's route. Such forms, and the hops whose proposed paths do so, were set aside. For Cl in place of Ni, with one Ni vacancy, at the boundary: at its highest point along [001] the two sides have sheared by 0.4 Å, which one defect couldn't do to a wide boundary, so that barrier may depend on the cell's width. For Cl in place of Ni, with one Ni vacancy, at the boundary: its lowest form has an atom on another element's site, and might come apart. Such forms weren't sought systematically, so other cells may have one that was missed. In r²SCAN, at the relaxations' settings, it lies 0.15 eV under the lowest relaxed form with none, from which its barriers would be that much lower. For Cl in place of Ni, with one Ni vacancy, at the boundary: its route along [001] passes a form with an atom on another element's site, and such routes weren't sought systematically. For Cl in place of Ni, with one Ni vacancy, at the boundary: its highest hop along [001] moves 5 atoms at once, by 8.6 Å in all, in a cell only 8.3 Å wide, so its barrier may depend on that width.", "r²SCAN": 2.28, "PBEsol": 2.09, "RPBE": 1.97}, {"member": "(111) twin boundary", "note": "In the perfect crystal its lowest form is Cl on Si, Si on Ni and an empty site of Ni, which in r²SCAN is 0.01 eV under the lowest listed one with no antisite. For Cl in place of Ni, with one Ni vacancy, at the boundary: its route along [1-10] passes a form with an atom on another element's site, and such routes weren't sought systematically. For Cl in place of Ni, with one Ni vacancy, at the boundary: its highest hop along [1-10] moves 4 atoms at once, by 9.1 Å in all, in a cell only 10.1 Å wide, so its barrier may depend on that width. At the boundary a lone Ni vacancy's lowest route passes through antisites in r²SCAN. Those weren't sought systematically beside the guest, so the guest's barrier may be too high, and its values don't compare with that vacancy's.", "r²SCAN": 2.71, "PBEsol": 2.35, "RPBE": 2.33}], "agreement": {"margin": 0.05, "all methods": {"on_each_member's_sign": {"agree": 4, "disagree": 0}, "on_each_pair's_order": {"agree": 5, "disagree": 0, "too_close_to_tell": 1}}, "PBEsol against r²SCAN": {"on_each_member's_sign": {"agree": 4, "disagree": 0}, "on_each_pair's_order": {"agree": 5, "disagree": 0, "too_close_to_tell": 1}, "mean_difference": -0.192, "mean_absolute_difference_as_percent_of_the_mean_size": 8.8, "mean_absolute_difference_in_changes_between_members_as_percent_of_their_mean_size": 33.0}, "RPBE against r²SCAN": {"on_each_member's_sign": {"agree": 4, "disagree": 0}, "on_each_pair's_order": {"agree": 5, "disagree": 0, "too_close_to_tell": 1}, "mean_difference": -0.285, "mean_absolute_difference_as_percent_of_the_mean_size": 13.0, "mean_absolute_difference_in_changes_between_members_as_percent_of_their_mean_size": 19.4}}}, {"quantity": "segregation energy of the lowest state, in eV (negative where it's bound)", "methods_and_checks": ["r²SCAN forms and saddles in the DFT code, from a learned potential's search, with the other methods as single points on those structures, scaled to their own lattices. They're at 0 K, with one defect in a small periodic cell. Each migration barrier counts from the lowest state in its own cell, so a boundary that binds the mover can have a higher one than the crystal and still carry more. A migration barrier leaves out the cost of forming the defect. Antisites weren't sought beside a guest, while one of the host's own defects stands for any small group that was found with that atom less or more. Too few measurements could be compared to pass or fail our migration barriers in conducting compounds. The mean error of r²SCAN was 1.56 eV for 3 loosely measured activation energies of guests in films of TiN (205% of their size, with all of ours too high). Such measurements disagree widely, and a film may have open gaps between its grains. "], "members": [{"member": "(011) twin boundary", "note": "At the boundary its lowest form is Si on Ni and an empty site of Ni, which in r²SCAN is 0.06 eV under the lowest listed one with no antisite. In the perfect crystal its lowest form is Cl on Si, Si on Ni and an empty site of Ni, which in r²SCAN is 0.01 eV under the lowest listed one with no antisite. For Cl in place of Ni, with one Ni vacancy, at the boundary: in this narrow cell it can travel through its periodic image, by a closed row of displaced atoms or by leaving a part of itself behind, which is no lone defect's route. Such forms, and the hops whose proposed paths do so, were set aside. For Cl in place of Ni, with one Ni vacancy, at the boundary: its lowest form has an atom on another element's site, and might come apart. Such forms weren't sought systematically, so other cells may have one that was missed. In r²SCAN, at the relaxations' settings, it lies 0.05 eV under the lowest relaxed form with none, from which its barriers would be that much lower. For Cl in place of Ni, with one Ni vacancy, at the boundary: its route along [100] passes a form with an atom on another element's site, and such routes weren't sought systematically. For Cl in place of Ni, with one Ni vacancy, in the perfect crystal: its lowest form has an atom on another element's site, and might come apart. Such forms weren't sought systematically, so other cells may have one that was missed. The relaxed hops of its routes don't pass that form, so its barriers assume equilibrium between the forms, and leaving it may take more.", "r²SCAN": -0.81, "PBEsol": -0.6, "RPBE": -0.68}, {"member": "(101) twin boundary", "note": "In the perfect crystal its lowest form is Cl on Si, Si on Ni and an empty site of Ni, which in r²SCAN is 0.01 eV under the lowest listed one with no antisite. For Cl in place of Ni, with one Ni vacancy, at the boundary: in this narrow cell it can travel through its periodic image, by a closed row of displaced atoms or by leaving a part of itself behind, which is no lone defect's route. Such forms, and the hops whose proposed paths do so, were set aside. For Cl in place of Ni, with one Ni vacancy, in the perfect crystal: its lowest form has an atom on another element's site, and might come apart. Such forms weren't sought systematically, so other cells may have one that was missed. The relaxed hops of its routes don't pass that form, so its barriers assume equilibrium between the forms, and leaving it may take more. At the boundary a lone Ni vacancy's lowest route passes through antisites in r²SCAN. Those weren't sought systematically beside the guest, so the guest's barrier may be too high, and its values don't compare with that vacancy's.", "r²SCAN": -2.52, "PBEsol": -2.09, "RPBE": -2.07}, {"member": "(110) twin boundary", "note": "At the boundary its lowest form is Cl on Si, Si on Ni and an empty site of Ni, which in r²SCAN is 0.86 eV under the lowest listed one with no antisite. In the perfect crystal its lowest form is Cl on Si, Si on Ni and an empty site of Ni, which in r²SCAN is 0.01 eV under the lowest listed one with no antisite. For Cl in place of Ni, with one Ni vacancy, at the boundary: in this narrow cell it can travel through its periodic image, by a closed row of displaced atoms or by leaving a part of itself behind, which is no lone defect's route. Such forms, and the hops whose proposed paths do so, were set aside. For Cl in place of Ni, with one Ni vacancy, at the boundary: at its highest point along [001] the two sides have sheared by 0.4 Å, which one defect couldn't do to a wide boundary, so that barrier may depend on the cell's width. For Cl in place of Ni, with one Ni vacancy, at the boundary: its lowest form has an atom on another element's site, and might come apart. Such forms weren't sought systematically, so other cells may have one that was missed. In r²SCAN, at the relaxations' settings, it lies 0.15 eV under the lowest relaxed form with none, from which its barriers would be that much lower. For Cl in place of Ni, with one Ni vacancy, at the boundary: its route along [001] passes a form with an atom on another element's site, and such routes weren't sought systematically. For Cl in place of Ni, with one Ni vacancy, at the boundary: its highest hop along [001] moves 5 atoms at once, by 8.6 Å in all, in a cell only 8.3 Å wide, so its barrier may depend on that width. For Cl in place of Ni, with one Ni vacancy, in the perfect crystal: its lowest form has an atom on another element's site, and might come apart. Such forms weren't sought systematically, so other cells may have one that was missed. The relaxed hops of its routes don't pass that form, so its barriers assume equilibrium between the forms, and leaving it may take more.", "r²SCAN": -1.13, "PBEsol": -0.92, "RPBE": -0.98}, {"member": "(111) twin boundary", "note": "In the perfect crystal its lowest form is Cl on Si, Si on Ni and an empty site of Ni, which in r²SCAN is 0.01 eV under the lowest listed one with no antisite. For Cl in place of Ni, with one Ni vacancy, at the boundary: its route along [1-10] passes a form with an atom on another element's site, and such routes weren't sought systematically. For Cl in place of Ni, with one Ni vacancy, at the boundary: its highest hop along [1-10] moves 4 atoms at once, by 9.1 Å in all, in a cell only 10.1 Å wide, so its barrier may depend on that width. For Cl in place of Ni, with one Ni vacancy, in the perfect crystal: its lowest form has an atom on another element's site, and might come apart. Such forms weren't sought systematically, so other cells may have one that was missed. The relaxed hops of its routes don't pass that form, so its barriers assume equilibrium between the forms, and leaving it may take more. At the boundary a lone Ni vacancy's lowest route passes through antisites in r²SCAN. Those weren't sought systematically beside the guest, so the guest's barrier may be too high, and its values don't compare with that vacancy's.", "r²SCAN": -1.74, "PBEsol": -1.59, "RPBE": -1.51}], "agreement": {"margin": 0.05, "all methods": {"on_each_member's_sign": {"agree": 4, "disagree": 0}, "on_each_pair's_order": {"agree": 6, "disagree": 0}}, "PBEsol against r²SCAN": {"on_each_member's_sign": {"agree": 4, "disagree": 0}, "on_each_pair's_order": {"agree": 6, "disagree": 0}, "mean_difference": 0.25, "mean_absolute_difference_as_percent_of_the_mean_size": 16.1, "mean_absolute_difference_in_changes_between_members_as_percent_of_their_mean_size": 14.6}, "RPBE against r²SCAN": {"on_each_member's_sign": {"agree": 4, "disagree": 0}, "on_each_pair's_order": {"agree": 6, "disagree": 0}, "mean_difference": 0.24, "mean_absolute_difference_as_percent_of_the_mean_size": 15.5, "mean_absolute_difference_in_changes_between_members_as_percent_of_their_mean_size": 18.1}}}, {"quantity": "migration barrier in the easiest direction less the perfect crystal's, in eV", "methods_and_checks": ["r²SCAN forms and saddles in the DFT code, from a learned potential's search, with the other methods as single points on those structures, scaled to their own lattices. They're at 0 K, with one defect in a small periodic cell. Each migration barrier counts from the lowest state in its own cell, so a boundary that binds the mover can have a higher one than the crystal and still carry more. A migration barrier leaves out the cost of forming the defect. Antisites weren't sought beside a guest, while one of the host's own defects stands for any small group that was found with that atom less or more. Too few measurements could be compared to pass or fail our migration barriers in conducting compounds. The mean error of r²SCAN was 1.56 eV for 3 loosely measured activation energies of guests in films of TiN (205% of their size, with all of ours too high). Such measurements disagree widely, and a film may have open gaps between its grains."], "members": [{"member": "(011) twin boundary", "note": "At the boundary its lowest form is Si on Ni and an empty site of Ni, which in r²SCAN is 0.06 eV under the lowest listed one with no antisite. In the perfect crystal its lowest form is Cl on Si, Si on Ni and an empty site of Ni, which in r²SCAN is 0.01 eV under the lowest listed one with no antisite. For Cl in place of Ni, with one Ni vacancy, at the boundary: in this narrow cell it can travel through its periodic image, by a closed row of displaced atoms or by leaving a part of itself behind, which is no lone defect's route. Such forms, and the hops whose proposed paths do so, were set aside. For Cl in place of Ni, with one Ni vacancy, at the boundary: its lowest form has an atom on another element's site, and might come apart. Such forms weren't sought systematically, so other cells may have one that was missed. In r²SCAN, at the relaxations' settings, it lies 0.05 eV under the lowest relaxed form with none, from which its barriers would be that much lower. For Cl in place of Ni, with one Ni vacancy, at the boundary: its route along [100] passes a form with an atom on another element's site, and such routes weren't sought systematically. For Cl in place of Ni, with one Ni vacancy, in the perfect crystal: its lowest form has an atom on another element's site, and might come apart. Such forms weren't sought systematically, so other cells may have one that was missed. The relaxed hops of its routes don't pass that form, so its barriers assume equilibrium between the forms, and leaving it may take more.", "r²SCAN": -0.43, "PBEsol": -0.45, "RPBE": -0.36}, {"member": "(101) twin boundary", "note": "In the perfect crystal its lowest form is Cl on Si, Si on Ni and an empty site of Ni, which in r²SCAN is 0.01 eV under the lowest listed one with no antisite. For Cl in place of Ni, with one Ni vacancy, at the boundary: in this narrow cell it can travel through its periodic image, by a closed row of displaced atoms or by leaving a part of itself behind, which is no lone defect's route. Such forms, and the hops whose proposed paths do so, were set aside. For Cl in place of Ni, with one Ni vacancy, in the perfect crystal: its lowest form has an atom on another element's site, and might come apart. Such forms weren't sought systematically, so other cells may have one that was missed. The relaxed hops of its routes don't pass that form, so its barriers assume equilibrium between the forms, and leaving it may take more. At the boundary a lone Ni vacancy's lowest route passes through antisites in r²SCAN. Those weren't sought systematically beside the guest, so the guest's barrier may be too high, and its values don't compare with that vacancy's.", "r²SCAN": -0.43, "PBEsol": -0.33, "RPBE": -0.34}, {"member": "(110) twin boundary", "note": "At the boundary its lowest form is Cl on Si, Si on Ni and an empty site of Ni, which in r²SCAN is 0.86 eV under the lowest listed one with no antisite. In the perfect crystal its lowest form is Cl on Si, Si on Ni and an empty site of Ni, which in r²SCAN is 0.01 eV under the lowest listed one with no antisite. For Cl in place of Ni, with one Ni vacancy, at the boundary: in this narrow cell it can travel through its periodic image, by a closed row of displaced atoms or by leaving a part of itself behind, which is no lone defect's route. Such forms, and the hops whose proposed paths do so, were set aside. For Cl in place of Ni, with one Ni vacancy, at the boundary: at its highest point along [001] the two sides have sheared by 0.4 Å, which one defect couldn't do to a wide boundary, so that barrier may depend on the cell's width. For Cl in place of Ni, with one Ni vacancy, at the boundary: its lowest form has an atom on another element's site, and might come apart. Such forms weren't sought systematically, so other cells may have one that was missed. In r²SCAN, at the relaxations' settings, it lies 0.15 eV under the lowest relaxed form with none, from which its barriers would be that much lower. For Cl in place of Ni, with one Ni vacancy, at the boundary: its route along [001] passes a form with an atom on another element's site, and such routes weren't sought systematically. For Cl in place of Ni, with one Ni vacancy, at the boundary: its highest hop along [001] moves 5 atoms at once, by 8.6 Å in all, in a cell only 8.3 Å wide, so its barrier may depend on that width. For Cl in place of Ni, with one Ni vacancy, in the perfect crystal: its lowest form has an atom on another element's site, and might come apart. Such forms weren't sought systematically, so other cells may have one that was missed. The relaxed hops of its routes don't pass that form, so its barriers assume equilibrium between the forms, and leaving it may take more.", "r²SCAN": -0.04, "PBEsol": -0.08, "RPBE": -0.04}, {"member": "(111) twin boundary", "note": "In the perfect crystal its lowest form is Cl on Si, Si on Ni and an empty site of Ni, which in r²SCAN is 0.01 eV under the lowest listed one with no antisite. For Cl in place of Ni, with one Ni vacancy, at the boundary: its route along [1-10] passes a form with an atom on another element's site, and such routes weren't sought systematically. For Cl in place of Ni, with one Ni vacancy, at the boundary: its highest hop along [1-10] moves 4 atoms at once, by 9.1 Å in all, in a cell only 10.1 Å wide, so its barrier may depend on that width. For Cl in place of Ni, with one Ni vacancy, in the perfect crystal: its lowest form has an atom on another element's site, and might come apart. Such forms weren't sought systematically, so other cells may have one that was missed. The relaxed hops of its routes don't pass that form, so its barriers assume equilibrium between the forms, and leaving it may take more. At the boundary a lone Ni vacancy's lowest route passes through antisites in r²SCAN. Those weren't sought systematically beside the guest, so the guest's barrier may be too high, and its values don't compare with that vacancy's.", "r²SCAN": 0.39, "PBEsol": 0.19, "RPBE": 0.32}], "agreement": {"margin": 0.05, "all methods": {"on_each_member's_sign": {"agree": 3, "disagree": 0, "too_close_to_tell": 1}, "on_each_pair's_order": {"agree": 5, "disagree": 0, "too_close_to_tell": 1}}, "PBEsol against r²SCAN": {"on_each_member's_sign": {"agree": 3, "disagree": 0, "too_close_to_tell": 1}, "on_each_pair's_order": {"agree": 5, "disagree": 0, "too_close_to_tell": 1}, "mean_difference": -0.04, "mean_absolute_difference_as_percent_of_the_mean_size": 27.9, "mean_absolute_difference_in_changes_between_members_as_percent_of_their_mean_size": 32.3}, "RPBE against r²SCAN": {"on_each_member's_sign": {"agree": 3, "disagree": 0, "too_close_to_tell": 1}, "on_each_pair's_order": {"agree": 5, "disagree": 0, "too_close_to_tell": 1}, "mean_difference": 0.0225, "mean_absolute_difference_as_percent_of_the_mean_size": 17.8, "mean_absolute_difference_in_changes_between_members_as_percent_of_their_mean_size": 19.3}}}, {"quantity": "activation energy of that mover's dilute flux in the easiest direction less the perfect crystal's, in eV (with the segregation energy counted)", "methods_and_checks": ["r²SCAN forms and saddles in the DFT code, from a learned potential's search, with the other methods as single points on those structures, scaled to their own lattices. They're at 0 K, with one defect in a small periodic cell. Each migration barrier counts from the lowest state in its own cell, so a boundary that binds the mover can have a higher one than the crystal and still carry more. A migration barrier leaves out the cost of forming the defect. Antisites weren't sought beside a guest, while one of the host's own defects stands for any small group that was found with that atom less or more. Too few measurements could be compared to pass or fail our migration barriers in conducting compounds. The mean error of r²SCAN was 1.56 eV for 3 loosely measured activation energies of guests in films of TiN (205% of their size, with all of ours too high). Such measurements disagree widely, and a film may have open gaps between its grains. "], "members": [{"member": "(011) twin boundary", "note": "At the boundary its lowest form is Si on Ni and an empty site of Ni, which in r²SCAN is 0.06 eV under the lowest listed one with no antisite. In the perfect crystal its lowest form is Cl on Si, Si on Ni and an empty site of Ni, which in r²SCAN is 0.01 eV under the lowest listed one with no antisite. For Cl in place of Ni, with one Ni vacancy, at the boundary: in this narrow cell it can travel through its periodic image, by a closed row of displaced atoms or by leaving a part of itself behind, which is no lone defect's route. Such forms, and the hops whose proposed paths do so, were set aside. For Cl in place of Ni, with one Ni vacancy, at the boundary: its lowest form has an atom on another element's site, and might come apart. Such forms weren't sought systematically, so other cells may have one that was missed. In r²SCAN, at the relaxations' settings, it lies 0.05 eV under the lowest relaxed form with none, from which its barriers would be that much lower. For Cl in place of Ni, with one Ni vacancy, at the boundary: its route along [100] passes a form with an atom on another element's site, and such routes weren't sought systematically. For Cl in place of Ni, with one Ni vacancy, in the perfect crystal: its lowest form has an atom on another element's site, and might come apart. Such forms weren't sought systematically, so other cells may have one that was missed. The relaxed hops of its routes don't pass that form, so its barriers assume equilibrium between the forms, and leaving it may take more.", "r²SCAN": -1.24, "PBEsol": -1.06, "RPBE": -1.03}, {"member": "(101) twin boundary", "note": "In the perfect crystal its lowest form is Cl on Si, Si on Ni and an empty site of Ni, which in r²SCAN is 0.01 eV under the lowest listed one with no antisite. For Cl in place of Ni, with one Ni vacancy, at the boundary: in this narrow cell it can travel through its periodic image, by a closed row of displaced atoms or by leaving a part of itself behind, which is no lone defect's route. Such forms, and the hops whose proposed paths do so, were set aside. For Cl in place of Ni, with one Ni vacancy, in the perfect crystal: its lowest form has an atom on another element's site, and might come apart. Such forms weren't sought systematically, so other cells may have one that was missed. The relaxed hops of its routes don't pass that form, so its barriers assume equilibrium between the forms, and leaving it may take more. At the boundary a lone Ni vacancy's lowest route passes through antisites in r²SCAN. Those weren't sought systematically beside the guest, so the guest's barrier may be too high, and its values don't compare with that vacancy's.", "r²SCAN": -2.95, "PBEsol": -2.42, "RPBE": -2.41}, {"member": "(110) twin boundary", "note": "At the boundary its lowest form is Cl on Si, Si on Ni and an empty site of Ni, which in r²SCAN is 0.86 eV under the lowest listed one with no antisite. In the perfect crystal its lowest form is Cl on Si, Si on Ni and an empty site of Ni, which in r²SCAN is 0.01 eV under the lowest listed one with no antisite. For Cl in place of Ni, with one Ni vacancy, at the boundary: in this narrow cell it can travel through its periodic image, by a closed row of displaced atoms or by leaving a part of itself behind, which is no lone defect's route. Such forms, and the hops whose proposed paths do so, were set aside. For Cl in place of Ni, with one Ni vacancy, at the boundary: at its highest point along [001] the two sides have sheared by 0.4 Å, which one defect couldn't do to a wide boundary, so that barrier may depend on the cell's width. For Cl in place of Ni, with one Ni vacancy, at the boundary: its lowest form has an atom on another element's site, and might come apart. Such forms weren't sought systematically, so other cells may have one that was missed. In r²SCAN, at the relaxations' settings, it lies 0.15 eV under the lowest relaxed form with none, from which its barriers would be that much lower. For Cl in place of Ni, with one Ni vacancy, at the boundary: its route along [001] passes a form with an atom on another element's site, and such routes weren't sought systematically. For Cl in place of Ni, with one Ni vacancy, at the boundary: its highest hop along [001] moves 5 atoms at once, by 8.6 Å in all, in a cell only 8.3 Å wide, so its barrier may depend on that width. For Cl in place of Ni, with one Ni vacancy, in the perfect crystal: its lowest form has an atom on another element's site, and might come apart. Such forms weren't sought systematically, so other cells may have one that was missed. The relaxed hops of its routes don't pass that form, so its barriers assume equilibrium between the forms, and leaving it may take more.", "r²SCAN": -1.17, "PBEsol": -0.99, "RPBE": -1.03}, {"member": "(111) twin boundary", "note": "In the perfect crystal its lowest form is Cl on Si, Si on Ni and an empty site of Ni, which in r²SCAN is 0.01 eV under the lowest listed one with no antisite. For Cl in place of Ni, with one Ni vacancy, at the boundary: its route along [1-10] passes a form with an atom on another element's site, and such routes weren't sought systematically. For Cl in place of Ni, with one Ni vacancy, at the boundary: its highest hop along [1-10] moves 4 atoms at once, by 9.1 Å in all, in a cell only 10.1 Å wide, so its barrier may depend on that width. For Cl in place of Ni, with one Ni vacancy, in the perfect crystal: its lowest form has an atom on another element's site, and might come apart. Such forms weren't sought systematically, so other cells may have one that was missed. The relaxed hops of its routes don't pass that form, so its barriers assume equilibrium between the forms, and leaving it may take more. At the boundary a lone Ni vacancy's lowest route passes through antisites in r²SCAN. Those weren't sought systematically beside the guest, so the guest's barrier may be too high, and its values don't compare with that vacancy's.", "r²SCAN": -1.35, "PBEsol": -1.4, "RPBE": -1.19}], "agreement": {"margin": 0.05, "all methods": {"on_each_member's_sign": {"agree": 4, "disagree": 0}, "on_each_pair's_order": {"agree": 5, "disagree": 0, "too_close_to_tell": 1}}, "PBEsol against r²SCAN": {"on_each_member's_sign": {"agree": 4, "disagree": 0}, "on_each_pair's_order": {"agree": 6, "disagree": 0}, "mean_difference": 0.21, "mean_absolute_difference_as_percent_of_the_mean_size": 14.0, "mean_absolute_difference_in_changes_between_members_as_percent_of_their_mean_size": 31.9}, "RPBE against r²SCAN": {"on_each_member's_sign": {"agree": 4, "disagree": 0}, "on_each_pair's_order": {"agree": 5, "disagree": 0, "too_close_to_tell": 1}, "mean_difference": 0.263, "mean_absolute_difference_as_percent_of_the_mean_size": 15.6, "mean_absolute_difference_in_changes_between_members_as_percent_of_their_mean_size": 22.9}}}]}